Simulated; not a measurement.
{"reaction": "MoOCl4 + SiH2 → MoO(SiH2Cl)Cl3", "what": "Insertion in the gas: SiH2 inserts into the Mo–Cl bond.", "about": "One reaction of two uncharged molecules in the gas. The first is a precursor for atomic layer or chemical vapour deposition, a fragment of one or the product of its earlier exchanges, and the other a co-reactant, etchant, by-product or radical that it may meet. Such reactions run where doses overlap, and are only analogues of those on a surface. The reaction was listed by rule, so the same pair may react faster in another way, and its molecules may never have been made. Each is taken as a monomer, though some, such as BH3 and many of Al's, dimerise. Formulas show which atoms are joined, and no multiple bonds.", "method": {"program": "PySCF 2.15.1, in Gaussian basis sets with density fitting. Elements beyond Kr have scalar-relativistic core potentials, and lighter ones no relativity.", "search": "The learned potential OrbMol-v2 searched each molecule's shapes, conformers and spins. It sought the path from random guesses with the bonds half made, and by drawing the free molecules together, and followed each saddle down on both sides. Isomers of one complex are taken to interconvert freely.", "structures": "The lowest few forms of each molecule and the lowest path's saddles were relaxed in ωB97X-D3(BJ), in def2-TZVP with def2-SVP on C and H. So were that path's intermediates, and the reactants' complex and the deepest one where the potential binds them by over 34 kJ/mol, in one whole spin. That functional also gave the harmonic vibrations (by finite differences), the dipoles, the Mayer bond orders and the Hirshfeld charges, whose free atoms are spherical, spin-restricted Hartree–Fock ones.", "energies": "Single points on those structures in def2-TZVPD, with no counterpoise correction. ωB97M-V is the main method, and each molecule has the spin that is lowest in it. Open shells are unrestricted, and so is a singlet saddle, pair's complex or molecule with a partly filled d shell, where ωB97X-D3(BJ) finds that lower. Those states were tested for stability only in that functional, from which the others start. The d⁰ molecules of Cr, Ru and Os were tested too, unless a doubt says otherwise, but are taken as open shells only where all four functionals prefer that by 8 kJ/mol or more, since exact exchange favours it. Other singlet molecules are restricted and untested. r²SCAN has no exact exchange, and usually puts barriers too low. Spin–orbit coupling is left out, but for the levels of free O, OH and halogen atoms, which are from separate first-order PBE0 runs in our DFT code.", "CCSD(T)": "On restricted Hartree–Fock orbitals with a frozen core, in def2-TZVPP, plus MP2's change on going to def2-QZVPP. It isn't extrapolated to a complete basis. Transition metals' outer s and p shells, and the d shells of Ga to Br and In to I, are correlated in these valence bases with no counterpoise correction, which overbinds their saddles and complexes (by up to 26 kJ/mol, or 39%, in a few tests in MP2).", "thermal_terms": "Ideal gases at 1 bar, of rigid rotors with unscaled harmonic vibrations, each in one conformer. The entropy of modes under about 100 cm⁻¹ is damped by Grimme's formula. All the methods share these terms.", "rates": "Transition-state theory from the free reactants over each saddle, with Eckart's tunnelling. That is in series with their meeting, as hard spheres 5 Å across, and with the products' parting, by detailed balance with such a meeting (or for a single product, with its falling apart at kT/h). They're forward rates, in the limit of high pressure, with any complex in a steady state. An error of 10 kJ/mol changes one eightfold at 300 °C. The shared entropies' error can be tenfold too, and isn't in the spread."}, "known_errors": ["Against measurements on small molecules, ωB97M-V missed three of our five marks. Its reaction enthalpies are off by 7 kJ/mol on average (8%) in 27 cases with no transition metal, which passed, and by 20 (24%) in 14 with one, which missed. Its 16 rates of abstraction are off threefold on average, which passed. Its 12 other rates are off twentyfold, and their changes between like cases by 106%, which missed. The worst are its only two of transition metals: Ti(NMe2)4 with NH3 is ten million times too slow, for no known reason, and Fe(CO)4 with H2, which changes spin, 20,000 times too fast. Its 20 activation energies are off by 7 kJ/mol (42%), which missed. In that order CCSD(T), which lacks that Ti case, is off by 6%, 16%, elevenfold, eightfold and 21%. Four more cases have no calculated rate. Nearly all the rates are of silanes and germanes, and none is of Mo, W, Ru, Rh or Ir, nor of an exchange between centres, a silylation, an addition to an oxo or a transfer of O.", "In 47 random cases with a rate, most of them small, a separate search from other random starts gave one over ten times higher in 1 (2%), by 300,000 times, and over ten times lower in 2.", "DFT refines only the potential's lowest saddle for a stage, unless that fails. "], "molecules": {"MoOCl4": {"spin": "singlet", "reacting_bonds": ["Mo–Cl 2.27 Å, order 1.09"], "charges_e": ["Mo +0.82"], "dipole_D": 0.01, "symmetry_number": 4}, "SiH2": {"spin": "singlet", "dipole_D": 0.27, "symmetry_number": 2}, "MoO(SiH2Cl)Cl3": {"spin": "singlet", "reacting_bonds": ["Mo–Si 2.55 Å, order 0.83", "Si–Cl 2.05 Å, order 1.15"], "charges_e": ["Mo +0.69", "Si +0.20"], "dipole_D": 1.14, "symmetry_number": 1}}, "the_parted_bond_in_the_product": "Mo–Cl 3.56 Å, order 0.06", "reaction_enthalpy_at_298_K_kJ_mol": {"ωB97M-V": -299.4, "PW6B95-D3(BJ)": -296.0, "PBE0-D3(BJ)": -303.7, "r²SCAN-D4": -287.4, "CCSD(T)": -289.6, "range": "16.3 kJ/mol, 6% of their mean size", "signs": "agree"}, "of_which_zero_point_kJ_mol": 18.0, "reaction_entropy_at_298_K_J_mol_K": -150.1, "ωB97M-V_reaction_free_energy_at_1_bar_kJ_mol": {"100 °C": -242.9, "200 °C": -227.1, "300 °C": -211.3, "400 °C": -195.5}, "paths": [{"whole_spin": "singlet", "tries": 64, "path": "The lowest found. A lower one may exist.", "stages": [{"no_barrier": "On the potential the free reactants can fall together into the product with no barrier. ωB97X-D3(BJ) single points at 23 places on that approach, from +1 to -348 kJ/mol over those molecules in their lowest spins, show none over 4 kJ/mol, though one between two of them wouldn't show, and that functional and basis tend to bind more than ωB97M-V does."}], "lowest_complexes_found": [{"what": "the reactants' complex", "enthalpy_over_the_free_reactants_at_298_K_kJ_mol": {"ωB97M-V": -85.3, "PW6B95-D3(BJ)": -109.9, "PBE0-D3(BJ)": -109.6, "r²SCAN-D4": -113.8, "range": "28.5 kJ/mol, 27% of their mean size", "signs": "agree"}, "entropy_at_298_K_J_mol_K": -149.5, "parting": ["Mo–Cl 2.44 Å, order 0.68"], "forming": ["Mo–Si 3.15 Å, order 0.28", "Si–Cl 2.30 Å, order 0.61"], "other_bonds_between_the_two": ["Mo–H 2.07 Å, order 0.30"], "charge_on_the_first_reactants_atoms_e": 0.13}]}], "rates": {"no_saddle": "The methods enter only by the reaction's free energy, so their agreement says nothing of the rate's error.", "°C": [100, 200, 300, 400], "log10_rate_constant_cm3_per_molecule_and_s": {"hard spheres": [-9.4, -9.3, -9.3, -9.2]}, "ωB97M-V_log10_chance_per_collision": [0.0, 0.0, 0.0, 0.0], "ωB97M-V_limited_at_300_°C_by": "the reactants' meeting, so this is only a ceiling, and the need to line up can make the real rate far lower"}, "doubts": ["A single product has to lose its energy in collisions, so at a reactor's low pressure the rate can be far lower, or the product may fall apart in another way.", "Some of these results are doubtful; see the notes after them."], "notes_on_the_results": {"doubts": ["In ωB97X-D3(BJ) MoO(SiH2Cl)Cl3 has a singlet form at least 13 kJ/mol lower, in which a new Cl–Si bond has formed, so it may not last."]}, "run_times": ["search over shapes, conformers and spins, with the learned potential OrbMol-v2, 3 runs (3 to 9 atoms): 13 to 31 s each on 4 vCPUs (AMD EPYC, Intel Xeon).", "ωB97X-D3(BJ) relaxations and vibrations, and single points in four functionals, in PySCF, 2 runs (6 to 9 atoms): 326 to 1,617 s each on 8 vCPUs (AMD EPYC).", "ωB97X-D3(BJ) relaxations and vibrations, and single points in four functionals, in PySCF (3 atoms): 13 s on 4 vCPUs (AMD EPYC).", "search for a reaction's path, with the learned potential OrbMol-v2 (9 atoms): 175 s on 16 vCPUs (AMD EPYC).", "ωB97X-D3(BJ) single points along a path, in PySCF (9 atoms): 388 s on 8 vCPUs (AMD EPYC).", "ωB97X-D3(BJ) relaxation of a complex, its vibrations, and single points in four functionals, in PySCF (9 atoms): 926 s on 8 vCPUs (AMD EPYC).", "CCSD(T) in a triple-zeta basis, and MP2 in that and a quadruple-zeta one, in PySCF (6 atoms): 504 s on 8 vCPUs (AMD EPYC).", "CCSD(T) in a triple-zeta basis, and MP2 in that and a quadruple-zeta one, in PySCF (3 atoms): 7 s on 4 vCPUs (AMD EPYC).", "CCSD(T) in a triple-zeta basis, and MP2 in that and a quadruple-zeta one, in PySCF (9 atoms): 1,940 s on 16 vCPUs (AMD EPYC)."]}